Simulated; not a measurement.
{"title": "Diffusion of V through Ti₂AlC, as an interstitial", "series": ["Guests in Ti₂AlC, between the sites", "V in conducting carbides, between the sites"], "method": "Plane-wave PAW DFT in our DFT code, in a neutral periodic cell of the ideal crystal, of fixed size, at 0 K, with no zero-point energy or spin–orbit coupling. The learned potential PET-OMat-S 1.0 proposed starting structures, and gives none of the values. r²SCAN relaxed them with quicker settings: a 2×2×2 k-mesh, a smearing of 0.2 eV, coarser grids, larger cores for a host's late metals, and plane waves that fade out around 390 eV. r²SCAN's energies are single points at those structures, on a 6×6×5 mesh (interpolated from a coarser one) with that cutoff at 390 eV and a search for lower electronic and magnetic states, and are extrapolated from a smearing of 0.1 eV to none. PBEsol, RPBE and optB86b-vdW gave single points on the coarse mesh, with spin only where r²SCAN has moments and with those structures stretched to each one's own lattice, and take r²SCAN's correction for the mesh.", "search": "Since a low form had been set aside, a wider search let a displaced atom go about 6.1 Å from the guest, in place of 4.7. That one isn't kept. In the one that is, the potential found 24 forms and tried 110 paths between them. Over all the searches, r²SCAN made 60 relaxations, screened the saddles that could matter by single points, and made 38 climbing-image elastic bands, from bent starts. No saddle's vibrations were calculated. The search lets the guest push out a host atom that stays near, but adds no other defect to the ideal crystal. This is diffusion through the perfect lattice, while in a real film grain boundaries are often much faster.", "definitions": "The migration barrier is the highest saddle of the lowest path found on which the guest can travel without end, over the defect's lowest form. The highest saddle over the guest's own element is the solution energy plus the barrier. The guest comes from body-centred cubic V. The host's formation energy takes its carbon from diamond. A relaxation volume is by how much the defect would swell the crystal at a fixed shape (which the bulk modulus also assumes), and directions are on the conventional cell's three axes.", "known_errors": "Interstitials' barriers in compounds haven't been checked against measurements. In tests, a final mesh 1.6 times as dense moved 9 barriers by 0.01 eV on average (0.4% of their size, and 0.03 eV at most), and 21 vacancies' formation energies by 0.03 eV on average (1.4% of their size, and 0.13 eV at most). Cells of twice the size moved 14 barriers by 0.09 eV on average (3.0% of their size, and 0.39 eV at most), and 12 vacancies' formation energies by 0.07 eV on average (2.3% of their size, and 0.29 eV at most). VASP in our DFT code's place moved 7 barriers by 0.01 eV on average (0.3% of their size, and 0.02 eV at most), and 4 vacancies' formation energies by 0.01 eV on average (0.3% of their size, and 0.02 eV at most). The search can miss a lower path or form. Of 53 routes that a test searched again, twice as hard and with other potentials, 4 ended with a saddle or a resting form over 0.1 eV lower, and 2 with one that much higher, by up to 23% of the barrier. ", "host": {"name": "Ti₂AlC", "structure": "layered MAX phase", "space_group": "P6_3/mmc (194)", "r²SCAN lattice constants, Å": [3.055, 3.055, 13.717], "r²SCAN bulk modulus, GPa": 147, "supercell": "128 sites, at least 12.22 Å from their images", "formation energy, eV per atom": {"r²SCAN": -0.83, "PBEsol": -0.77, "RPBE": -0.74, "optB86b-vdW": -0.77}, "r²SCAN mean Bader charges, e": {"Ti": 1.45, "Al": -0.82, "C": -2.07}}, "values": {"migration barrier, eV": {"r²SCAN": 0.49, "PBEsol": 0.43, "RPBE": 0.42, "optB86b-vdW": 0.42}, "solution energy, eV": {"r²SCAN": 1.92, "PBEsol": 2.29, "RPBE": 2.11, "optB86b-vdW": 2.19}, "highest saddle over the guest's own element, eV": {"r²SCAN": 2.42, "PBEsol": 2.72, "RPBE": 2.53, "optB86b-vdW": 2.61}, "directions": "That barrier is for travel within the (0 0 1) plane or any equivalent.", "migration barrier in all three dimensions (an upper bound), eV": {"r²SCAN": 5.37, "PBEsol": 4.82, "RPBE": 4.8, "optB86b-vdW": 4.75}, "agreement": "r²SCAN, PBEsol, RPBE and optB86b-vdW put the migration barrier from 0.42 to 0.49 eV, a spread of 14% of r²SCAN's value."}, "rates": {"about": "Each is log₁₀ of a rate in s⁻¹, as ν exp(−E/kT) with that functional's energy. ν is 2.4 THz, the frequency in a sine-shaped well of the limiting hop's r²SCAN height, length and mass. That leaves out the entropy and the number of equivalent hops, which can add two or more decades, and an error of 0.1 eV is 0.75 decades at 400 °C.", "one interstitial's passages over the highest saddle": {"100 °C": {"r²SCAN": 5.8, "PBEsol": 6.6, "RPBE": 6.8, "optB86b-vdW": 6.7}, "400 °C": {"r²SCAN": 8.7, "PBEsol": 9.2, "RPBE": 9.3, "optB86b-vdW": 9.2}, "800 °C": {"r²SCAN": 10.1, "PBEsol": 10.4, "RPBE": 10.4, "optB86b-vdW": 10.4}}}, "the lowest form, in r²SCAN": {"form": "The guest lies off the sites, 1.01 Å from the nearest. Empty or shared site: Al (1.0 Å from the guest). An atom of Al lies off the sites, 2.39 Å from the guest.", "guest's nearest atoms' distances, Å": {"Al": [2.39, 2.47, 2.67, 2.81], "Ti": [2.61, 2.61, 2.93, 2.93]}, "guest's moment, μB": 2.06, "relaxation volume, Å³": 11.7, "atoms around the guest (x y z from it, Å)": "Al 0.65 2.30 0.00; Al -1.05 -2.24 0.00; Ti 0.66 -1.02 2.31; Ti 0.66 -1.02 -2.31; Al -2.54 0.83 0.00; Al 2.11 -1.87 0.00; Ti -0.88 1.66 2.25; Ti -0.88 1.66 -2.25; Ti -2.37 -0.98 2.26; Ti -2.37 -0.98 -2.26"}, "the highest saddle, in r²SCAN": {"on a hop in which": "an atom of Al moves 2.66 Å, an atom of Al moves 1.88 Å and an atom of Al moves 1.88 Å", "guest's nearest atoms' distances, Å": {"Al": [2.68, 2.68, 2.77, 2.78, 3.24, 3.24], "Ti": [2.75, 2.75, 2.75, 2.75, 3.29, 3.29]}, "guest's moment, μB": 2.07, "relaxation volume, Å³": 12.5, "atoms around the guest (x y z from it, Å)": "Al 1.61 2.14 0.00; Al -1.61 2.14 0.00; Ti 1.54 0.22 -2.27; Ti 1.54 0.22 2.27; Ti -1.54 0.22 -2.27; Ti -1.54 0.22 2.27; Al -1.61 -2.26 0.00; Al 1.61 -2.26 0.00; Al 3.22 -0.36 0.00; Al -3.22 -0.36 0.00; Ti 0.00 -2.37 -2.29; Ti 0.00 -2.37 2.29"}, "path": {"about": "Energies here are r²SCAN's with the quicker settings, over form A, which is the lowest with the final ones. These hops can be repeated without end, and each round advances the guest by 2.65 Å along [1 2 0] on average.", "forms": {"A": {"energy, eV": 0.0, "form": "The guest lies off the sites, 1.01 Å from the nearest. Empty or shared site: Al (1.0 Å from the guest). An atom of Al lies off the sites, 2.39 Å from the guest."}}, "hops": [{"from": "A", "to": "A", "in which": "an atom of Al moves 1.22 Å, an atom of Al moves 1.22 Å and the guest moves 1.06 Å", "top, eV": 0.17}, {"from": "A", "to": "A", "in which": "the guest moves 1.3 Å", "top, eV": 0.21}, {"from": "A", "to": "A", "in which": "an atom of Al moves 2.66 Å, an atom of Al moves 1.88 Å and an atom of Al moves 1.88 Å", "top, eV": 0.5}]}, "run_times": ["r²SCAN relaxation of the perfect supercell, in our DFT code (128 atoms): 74 s on 16 vCPUs (AMD EPYC).", "r²SCAN single points at the full cutoff, on the fine mesh with a search for lower electronic states, and on the coarse mesh, in our DFT code (128 atoms): 352 s on 32 vCPUs (AMD EPYC).", "single points in PBEsol, RPBE, optB86b-vdW, in our DFT code (128 atoms): 175 s on 8 vCPUs (AMD EPYC).", "relaxations of a reference crystal or molecule in each functional, in our DFT code, 10 runs (1 to 8 atoms): 4 to 49 s each on 8 vCPUs (AMD EPYC, Intel Xeon).", "a search for forms and paths with the learned potential PET-OMat-S 1.0, which only proposes structures, 2 runs (129 atoms): 2,369 to 3,115 s each on 8 vCPUs (AMD EPYC).", "a stretch of the search for the lowest path, which is many r²SCAN relaxations and elastic bands, in our DFT code, 2 runs (129 atoms): 1,684 to 2,398 s each on one H100.", "r²SCAN single points at the full cutoff, on the fine mesh with a search for lower electronic states, and on the coarse mesh, in our DFT code, 5 runs (129 atoms): 29 to 38 s each on one H100.", "single points in PBEsol, RPBE, optB86b-vdW, in our DFT code (129 atoms): 93 s on one H100."]}